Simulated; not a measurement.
{"formula": "K2CaSnS4", "space_group": "I-42m", "property": "band gap", "method": {"name": "HSE06, without phonons or spin–orbit coupling, but for the values that name the coupling", "program": "dft", "known_error": "In our tests on 150 semiconductors to which it gave 1 to 4 eV, HSE06 missed the measured gap by 0.3 eV on average, and was up to about 1 eV too narrow in ionic ones."}, "notes": ["HSE06's band edges were sought on its k-mesh, at points where the ground state's bands lie at or near their edges, and where its own levels pointed to a narrower gap. So a place that symmetry doesn't fix is usually taken from those bands, and is only rough.", "The change that spin–orbit coupling makes to the gap is from HSE06 made self-consistent with it.", "Coordinates of k are in the reciprocal axes of the conventional cell."], "structure": {"cell": {"a": 7.658, "c": 6.98}, "sites": [["K", "4c", 0, 0.5, 0], ["Ca", "2a", 0, 0, 0], ["Sn", "2b", 0, 0, 0.5], ["S", "8i", 0.1759, 0.1759, 0.2869]], "relaxed_in": "r²SCAN+rVV10", "starting_structure": "a guess, made by putting other elements into a structure that a learned potential had relaxed, and scaling its cell"}, "values": {"band_gap_eV": 3.6, "gap_type": "indirect", "valence_top_at": "near k = (0.16, 0.16, 0)", "conduction_bottom_at": "Γ", "least_direct_gap_eV": 3.63, "least_direct_gap_at": "Γ", "band_gap_with_spin_orbit_eV": 3.59, "gap_type_with_spin_orbit": "direct, or nearly so", "least_direct_gap_with_spin_orbit_eV": 3.59}, "ground_state": {"method": "r²SCAN+rVV10", "program": "dft", "energy_above_hull_meV_per_atom": 40, "band_gap_eV": 2.95, "band_gap_with_spin_orbit_eV": 2.95, "magnetic_order": "none"}, "notes_on_the_results": {"notes": ["At their nearest, the two edges' k-points lie 0.19 Å⁻¹ apart."]}, "run_times": {"this_property": ["HSE06 single point with band energies, 2 runs (8 atoms): 10 s (3×3×3 k-mesh, bands at 2 k-points) and 14 s (45 k-points, bands at 4 k-points) on 16 vCPUs (Intel Xeon).", "HSE06+SOC single point with band energies (8 atoms, 3×3×3 k-mesh, bands at 2 k-points): 64 s on 16 vCPUs (Intel Xeon).", "Together these used 23 vCPU-minutes."]}}